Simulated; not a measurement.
{"formula": "Mg31ZnO32", "space_group": "Pm-3m", "property": "Bader charges", "method": {"name": "r²SCAN, with Bader's analysis of the density", "program": "our DFT code", "known_error": "In our tests on over 100 crystals, our DFT code's and VASP's mean charges of an element differed by 0.01 e in the median, and by about 0.3 e at most, in perchlorates, where our DFT code's match a calculation with all the electrons."}, "notes": ["Sites are numbered by element in the order of the structure's list, and are given only where an element's atoms differ by 0.05 e or more.", "A Bader charge is not an oxidation state: in a salt it's usually smaller, and in an alloy it also counts how the atoms share the space.", "Our own script averages the atoms' charges, and gives any maximum of the density on a bond between two like atoms of a non-metal or metalloid to those atoms.", "The remaining notes are on the crystal's structure and ground state.", "The gap in r²SCAN is typically 20 to 30% too narrow, by our tests."], "values": {"mean_charges_e": {"Mg": 1.74, "Zn": 1.3, "O": -1.73}, "charges_of_unlike_sites_e": {"O1": -1.74, "O2": -1.67, "O3": -1.74, "O4": -1.74}, "mean_basin_volumes_Å3": {"Mg": 4.4, "Zn": 8.5, "O": 14.0}}, "structure": {"cell": {"a": 8.413}, "sites": [["Mg", "1a", 0, 0, 0], ["Mg", "3c", 0, 0.5, 0.5], ["Mg", "3d", 0.5, 0, 0], ["Mg", "12i", 0, 0.2501, 0.2501], ["Mg", "12j", 0.5, 0.2501, 0.2501], ["Zn", "1b", 0.5, 0.5, 0.5], ["O", "6e", 0.2499, 0, 0], ["O", "6f", 0.2472, 0.5, 0.5], ["O", "8g", 0.2502, 0.2502, 0.2502], ["O", "12h", 0.2498, 0.5, 0]], "relaxed_in": "r²SCAN", "starting_structure": "a guess, made by putting other elements into another crystal's structure, and relaxing or resizing it with learned potentials"}, "ground_state": {"method": "r²SCAN", "program": "our DFT code", "energy_above_hull_meV_per_atom": 3, "magnetic_order": "none"}, "run_times": {"this_property": ["Our DFT code, r²SCAN single point with Bader charges (64 atoms, 5×5×5 k-mesh): 19 s on 16 vCPUs (AMD EPYC)."]}}